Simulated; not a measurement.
{"material": "amorphous As₄₁Ga₉Si₈Te₄₂", "family": "chalcogenide glasses", "design": {"Ge": 0, "As": 41, "Sb": 0, "Si": 8, "Ga": 9, "chalcogens": {"Te": 100}}, "nominal_atomic_percent": {"As": 41, "Ga": 9, "Si": 8, "Te": 42.0}, "method": "One small cell of this glass, which a learned potential quenched from the melt. r²SCAN-D3 in the DFT code relaxed the atoms without spin, in a cell whose volume the potential had set, and HSE06 was run on the result. A gap lies between a cell's highest filled and lowest empty levels at Γ. The gap without tail states leaves about four orbitals per hundred atoms out of each band. The formation energy is from the elements' crystals, with no correction. The quench is many orders of magnitude faster than any real melt's, and the glass has no hydrogen or pores, so a deposited film may be denser or lighter. This composition may crystallise or unmix when it is really melted. In tests r²SCAN-D3 lowered the potential's resting cells by 20 to 75 meV/atom, so the potential's structures are approximate.", "check_against_measurements": "None of these values has been checked against measurements.", "atoms_in_the_cell": {"As": 33, "Ga": 7, "Si": 6, "Te": 34}, "shows_crystalline_order": false, "formation_energy_ev_per_atom": 0.015, "r2scan_gap_ev": 0.243, "r2scan_gap_without_tail_states_ev": 1.106, "hse06_gap_ev": 0.436, "hse06_gap_without_tail_states_ev": 1.458, "relaxation": {"converged": true, "steps": 21, "energy_change_ev": -3.26, "largest_force_left_ev_per_angstrom": 0.038}, "structure_from_the_learned_potential": {"cubic_cell_side_angstrom": 13.571, "positions_angstrom": {"As": [[1.387, 5.213, 0.242], [0.522, 6.876, 1.888], [0.44, 8.947, 6.212], [2.833, 3.695, 1.597], [6.553, 10.66, 7.525], [4.427, 10.616, 6.254], [9.199, 3.32, 8.954], [10.054, 4.417, 10.996], [7.122, 4.692, 9.424], [12.85, 2.515, 9.332], [1.036, 5.963, 4.156], [8.654, 2.799, 12.197], [6.873, 4.55, 12.005], [11.149, 7.082, 8.102], [12.645, 2.987, 3.287], [12.511, 3.714, 7.047], [3.75, 13.518, 0.501], [12.093, 3.835, 1.054], [3.622, 8.664, 2.963], [12.315, 3.623, 11.459], [3.823, 13.515, 11.604], [1.229, 11.153, 5.283], [7.343, 13.232, 1.936], [12.16, 5.254, 4.255], [9.315, 7.516, 9.772], [10.091, 10.843, 1.52], [8.159, 11.654, 0.161], [11.726, 6.094, 1.951], [9.937, 8.164, 6.235], [8.142, 6.525, 12.885], [6.225, 8.165, 13.102], [10.334, 4.832, 7.372], [0.063, 12.327, 7.17]], "Ga": [[9.262, 2.165, 4.812], [1.82, 5.19, 9.889], [3.66, 4.138, 6.622], [7.878, 12.739, 6.984], [9.645, 3.296, 0.853], [11.235, 10.498, 11.415], [2.035, 11.987, 8.639]], "Si": [[5.734, 12.187, 9.151], [1.364, 3.711, 3.501], [6.947, 9.817, 1.11], [12.742, 10.226, 7.803], [10.436, 10.182, 7.353], [2.984, 6.862, 13.187]], "Te": [[8.603, 9.09, 2.858], [11.464, 0.205, 9.579], [13.158, 6.06, 10.979], [5.102, 3.2, 8.643], [6.024, 1.318, 0.323], [9.179, 10.221, 9.651], [11.965, 8.788, 4.487], [4.964, 10.824, 2.318], [9.995, 12.016, 5.708], [5.512, 2.658, 3.265], [4.889, 6.785, 1.412], [13.342, 9.527, 10.145], [1.686, 1.567, 0.618], [8.275, 5.377, 1.698], [5.223, 5.011, 4.694], [11.323, 1.486, 6.299], [3.037, 9.601, 8.258], [6.954, 1.174, 5.588], [5.156, 11.249, 11.411], [10.954, 8.952, 13.499], [2.19, 2.268, 5.416], [9.649, 1.085, 2.377], [11.319, 12.999, 12.205], [9.125, 4.802, 4.946], [1.989, 5.963, 7.417], [13.062, 11.298, 3.375], [7.213, 7.066, 8.268], [1.976, 9.091, 13.152], [3.966, 6.27, 10.969], [1.829, 2.558, 9.86], [1.456, 12.528, 11.143], [7.762, 0.075, 9.469], [4.903, 8.191, 5.209], [3.993, 13.571, 7.863]]}}, "structure_relaxed_by_dft": {"cubic_cell_side_angstrom": 13.571, "positions_angstrom": {"As": [[1.574, 4.832, 13.532], [0.454, 6.436, 1.605], [0.412, 8.949, 6.106], [2.86, 3.478, 1.639], [6.481, 10.554, 7.38], [4.462, 10.535, 5.973], [9.078, 3.454, 9.107], [10.227, 4.331, 11.079], [6.989, 4.742, 9.725], [13.241, 2.309, 9.063], [1.249, 6.033, 3.906], [8.715, 2.779, 12.274], [6.925, 4.501, 12.217], [11.336, 7.061, 8.013], [12.564, 3.062, 3.243], [12.547, 3.601, 7.028], [3.921, 13.427, 0.256], [11.985, 3.878, 1.011], [3.643, 8.394, 2.962], [12.539, 3.397, 11.19], [3.89, 13.546, 11.365], [1.273, 11.102, 5.088], [7.215, 13.356, 2.012], [12.281, 5.507, 4.208], [9.931, 7.655, 10.018], [9.971, 10.885, 1.652], [8.048, 11.729, 0.288], [11.584, 6.177, 1.896], [9.971, 8.157, 6.283], [8.261, 6.414, 13.18], [6.391, 8.071, 13.244], [10.409, 4.797, 7.504], [0.139, 12.45, 6.928]], "Ga": [[9.31, 2.219, 4.973], [2.018, 5.59, 9.949], [3.29, 3.889, 6.605], [7.754, 12.546, 6.737], [9.57, 3.329, 0.965], [11.353, 10.853, 11.403], [1.907, 12.042, 8.541]], "Si": [[5.759, 12.137, 8.969], [1.279, 3.686, 3.419], [6.832, 9.878, 1.258], [12.844, 10.374, 7.656], [10.535, 10.247, 7.271], [2.826, 6.875, 13.189]], "Te": [[8.38, 9.356, 3.151], [11.287, 0.479, 9.198], [13.182, 5.941, 10.951], [4.516, 2.599, 8.749], [6.034, 1.353, 0.239], [9.331, 10.259, 9.574], [11.813, 8.694, 4.425], [4.44, 10.6, 1.765], [9.969, 12.002, 5.542], [5.604, 2.317, 3.75], [4.814, 6.669, 1.3], [13.239, 9.564, 10.035], [1.788, 1.2, 1.026], [8.033, 5.245, 1.949], [5.156, 4.741, 4.967], [11.452, 1.321, 6.173], [2.932, 9.617, 7.93], [6.996, 1.457, 6.04], [4.974, 11.156, 11.133], [10.645, 9.194, 13.316], [1.8, 2.147, 5.362], [9.526, 1.078, 2.461], [11.351, 13.357, 12.01], [9.258, 4.874, 5.099], [1.915, 5.9, 7.393], [13.422, 11.335, 2.984], [7.437, 7.251, 9.268], [1.292, 8.682, 0.529], [3.748, 7.322, 10.943], [2.872, 3.244, 10.883], [1.415, 12.868, 10.959], [7.804, 0.003, 9.249], [5.313, 8.215, 4.997], [3.983, 13.53, 7.605]]}}, "run_times": ["a learned potential's quench at 0.5 K/ps in LAMMPS, 4 melts to a run, 4 runs (400 atoms): 7,656 to 7,746 s each on 4 vCPUs (AMD EPYC).", "a learned potential's quench of 6 small cells in LAMMPS (80 atoms): 247 s on 4 vCPUs (AMD EPYC).", "r²SCAN-D3 relaxation, 6 runs (79 to 81 atoms): 124 to 919 s each on 16 vCPUs (AMD EPYC, Intel Xeon).", "r²SCAN-D3 single point, 6 runs (79 to 81 atoms): 11 to 20 s each on 16 vCPUs (AMD EPYC, Intel Xeon).", "HSE06 single point, 6 runs (79 to 81 atoms): 29 to 77 s each on 16 vCPUs (AMD EPYC, Intel Xeon)."]}